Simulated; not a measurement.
{"formula": "La21Mn8Si7C12", "space_group": "Fm-3m", "property": "orbital make-up of the electronic states", "method": {"name": "r²SCAN, with Löwdin's projections of the states", "program": "our DFT code", "known_error": "In our tests on 61 crystals, our DFT code and VASP agreed within 0.05 eV on a centre and 1 point on a share nine times in ten, but another choice of orbitals often changes a share by 10 to 60% of itself, and typically moves a centre by 0.1 eV, or by 0.3 for an early metal's d and 0.7 for a metal's p."}, "notes": ["Our DFT code projects the states on free atoms' orbitals, made orthogonal by Löwdin's method, and our own script averages over energy, so counts and shares are approximate.", "A shell's centre is the mean energy of the middle 80% of its filled states, over all its element's atoms, and its marks are the means around their 10% and 90% points. Its count includes its share of the bonds, so a formally empty shell has one too.", "Energies are from the Fermi level, and states are counted down to −12 eV, or −17 for La 5d, Si 3p and C 2p. A shell may have gaps between its marks, so its centre is a mean and needn't be a level. Weight in a distant band can pull a mark far out, and the centre too.", "Densities of states are of both spins, and are converged to about 5%, except beside narrow peaks and in dips. Those at the Fermi level are averaged over about 0.1 eV, so beside a steep edge they take in its tail.", "The rest of the states lies in shells that aren't named, such as most elements' outer s, or in no orbital, as between the atoms. Most metals' empty p shells aren't projected on, so their neighbours' counts and shares take in part of that weight.", "The d shell of La is wide enough to take in part of the neighbours' states, so its weight in the filled states and at the Fermi level can be too high.", "The f shell of La is empty in the free atom, so its count is mixed in from other states, and its weight in the filled states and at the Fermi level depends much on the projection.", "The remaining notes are on the crystal's structure and ground state.", "r²SCAN can give a metal moments that are too large, or that the real one lacks, and can choose the wrong order."], "values": {"filled_shells": {"La 5d": {"electrons_per_atom": 2.0, "centre_eV": -2.09, "lower_mark_eV": null, "upper_mark_eV": -0.4}, "La 4f": {"electrons_per_atom": 0.2, "centre_eV": -1.61, "lower_mark_eV": -5.3, "upper_mark_eV": -0.3}, "Mn 3d": {"electrons_per_atom": 5.7, "centre_eV": -2.62, "lower_mark_eV": -5.1, "upper_mark_eV": -0.6}, "Si 3p": {"electrons_per_atom": 3.2, "centre_eV": -1.3, "lower_mark_eV": -2.2, "upper_mark_eV": -0.6}, "C 2p": {"electrons_per_atom": 3.2, "centre_eV": -3.11, "lower_mark_eV": -4.7, "upper_mark_eV": -1.3}}, "states_at_the_fermi_level_per_eV_per_atom": 0.45, "mean_states_per_eV_per_atom_in_ranges_from_the_fermi_level": {"−1.5 to 0 eV": 0.78, "−0.3 to 0 eV": 0.49, "0 to 0.3 eV": 0.64, "0 to 1.5 eV": 0.75}, "shares_at_the_fermi_level_percent": {"La 5d": 46, "Mn 3d": 27, "C 2p": 7, "La 4f": 6, "Si 3p": 4, "the rest": 9}, "states_at_the_fermi_level_per_eV_per_atom_of_its_element": {"La 5d": 0.48, "La 4f": 0.06, "Mn 3d": 0.74, "Si 3p": 0.13, "C 2p": 0.13}}, "structure": {"cell": {"a": 16.192}, "sites": [["La", "4a", 0, 0, 0], ["La", "32f", 0.1304, 0.1304, 0.1304], ["La", "48i", 0.5, 0.1645, 0.1645], ["Mn", "32f", 0.3065, 0.3065, 0.3065], ["Si", "4b", 0.5, 0.5, 0.5], ["Si", "24e", 0.2075, 0, 0], ["C", "48g", 0.1076, 0.25, 0.25]], "relaxed_in": "r²SCAN", "starting_structure": "a guess, made by putting other elements into another crystal's structure, and relaxing or resizing it with learned potentials"}, "ground_state": {"method": "r²SCAN", "program": "our DFT code", "energy_above_hull_meV_per_atom": 0, "magnetic_order": "ferromagnetic"}, "notes_on_the_results": {"notes": ["Part of La 5d lies far down, among the s bands, which pull its lower mark down to −7.2 eV, so that isn't given as a value.", "Within 1.5 eV of the Fermi level the density of states, per eV and atom and averaged over about 0.1 eV, is highest (1.17) at the upper end of that range. Within 1.5 eV of the Fermi level it is lowest (0.44) at −0.05 eV."]}, "run_times": {"this_property": ["Our DFT code, r²SCAN single point with density of states (48 atoms, 4×4×4 k-mesh, 7×7×7 k-mesh for the density of states, spin-polarised): 6.6 min on 16 vCPUs (Intel Xeon)."]}}